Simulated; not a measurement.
{"series": "The wires of TaP (TaAs type) along [100]", "what_changes": "the diameter, and with it the cross-section's shape and any surplus element", "about": "These values are gathered from the members' own records, and the series may have further members that aren't given here. A pair of members is compared in the methods that have both. The methods disagree on it if two put it in opposite orders, each by more than any stated margin, and it's otherwise too close to tell if one is within that margin. Signs are counted likewise. A percentage is null where the mean size is within the margin. Agreement between methods doesn't show that they're right.", "quantities": [{"quantity": "the ballistic conductance per area along [100], in 1/(fΩ m²)", "methods_and_checks": [{"for": ["0.49 nm, of Ta2P2", "0.60 nm, of Ta3P3", "0.78 nm, of Ta5P5"], "about": "Plane-wave DFT in VASP, for perfect, free-standing cuts through the crystal, relaxed in r²SCAN in their shortest repeat, and scaled to each other method's lattice. PBEsol+SOC has spin–orbit coupling. Sizes are nominal. The ballistic conductance counts the open channels at 300 K, and isn't a resistivity. It hasn't been checked against measurements."}, {"for": ["0.98 nm, of Ta8P8", "1.20 nm, of Ta12P12", "1.70 nm, of Ta24P24", "2.05 nm, of Ta35P35"], "about": "Plane-wave DFT in VASP, for perfect, free-standing cuts through the crystal, relaxed in r²SCAN in their shortest repeat, and scaled to each other method's lattice. Sizes are nominal. The ballistic conductance counts the open channels at 300 K, and isn't a resistivity. It hasn't been checked against measurements."}], "members": [{"member": "0.49 nm, of Ta2P2", "note": "In r²SCAN, PBEsol, RPBE and PBEsol+SOC it has a gap, so only thermal carriers conduct, and their number is very unsure, as these functionals usually underestimate gaps. The work function is then counted from within that gap. In r²SCAN two starts ended in different states of the spins. ", "r²SCAN": 0.0113, "PBEsol": 0.275, "RPBE": 0.0606, "PBEsol+SOC": 0.269}, {"member": "0.60 nm, of Ta3P3", "r²SCAN": 1.36, "PBEsol": 1.38, "RPBE": 1.34, "PBEsol+SOC": 0.987}, {"member": "0.78 nm, of Ta5P5", "note": "In r²SCAN, PBEsol, RPBE and PBEsol+SOC the conductance changes by over half within 0.1 eV of the chemical potential, so a small error in the levels would move it much.", "r²SCAN": 0.405, "PBEsol": 0.403, "RPBE": 0.416, "PBEsol+SOC": 0.386}, {"member": "0.98 nm, of Ta8P8", "note": "It has moments in r²SCAN, unlike the bulk in these runs. r²SCAN tends to overestimate a metal's moments, so they may be too large or spurious.", "r²SCAN": 0.177, "PBEsol": 0.228, "RPBE": 0.197}, {"member": "1.20 nm, of Ta12P12", "note": "In RPBE the structure from r²SCAN's first relaxation is over 10 meV lower than this one, and has a conductance that differs by over a tenth. So any agreement between the methods rests on this structure. It has moments in r²SCAN, unlike the bulk in these runs. r²SCAN tends to overestimate a metal's moments, so they may be too large or spurious. The methods differ by over half on the largest moment, which is part of their spread. In r²SCAN two starts ended in different states of the spins, and this is the lowest that we found. In PBEsol and RPBE two starts ended in different states of the spins. ", "r²SCAN": 0.307, "PBEsol": 0.444, "RPBE": 0.345}, {"member": "1.70 nm, of Ta24P24", "note": "It has moments in r²SCAN, unlike the bulk in these runs. r²SCAN tends to overestimate a metal's moments, so they may be too large or spurious. In PBEsol two starts ended in different states of the spins. ", "r²SCAN": 0.203, "PBEsol": 0.22, "RPBE": 0.214}, {"member": "2.05 nm, of Ta35P35", "note": "An atom moved by 0.6 Å from the ideal cut, so this has partly rebuilt itself, and may no longer have the named faces or the crystal's packing. It has moments in r²SCAN, unlike the bulk in these runs. r²SCAN tends to overestimate a metal's moments, so they may be too large or spurious. In r²SCAN two starts ended in different states of the spins. ", "r²SCAN": 0.164, "PBEsol": 0.199, "RPBE": 0.185}], "agreement": {"margin": 0.001, "all methods": {"on_each_member's_sign": {"agree": 7, "disagree": 0}, "on_each_pair's_order": {"agree": 16, "disagree": 5}}, "PBEsol against r²SCAN": {"on_each_member's_sign": {"agree": 7, "disagree": 0}, "on_each_pair's_order": {"agree": 16, "disagree": 5}, "mean_difference": 0.0745, "mean_absolute_difference_as_percent_of_the_mean_size": 20.0, "mean_absolute_difference_in_changes_between_members_as_percent_of_their_mean_size": 22.9}, "RPBE against r²SCAN": {"on_each_member's_sign": {"agree": 7, "disagree": 0}, "on_each_pair's_order": {"agree": 21, "disagree": 0}, "mean_difference": 0.0186, "mean_absolute_difference_as_percent_of_the_mean_size": 6.5, "mean_absolute_difference_in_changes_between_members_as_percent_of_their_mean_size": 5.8}, "PBEsol+SOC against r²SCAN": {"on_each_member's_sign": {"agree": 3, "disagree": 0}, "on_each_pair's_order": {"agree": 3, "disagree": 0}, "mean_difference": -0.0448, "mean_absolute_difference_as_percent_of_the_mean_size": 36.6, "mean_absolute_difference_in_changes_between_members_as_percent_of_their_mean_size": 46.8}}}, {"quantity": "the excess energy over the bulk and any surplus element, for the nominal surface, in J/m²", "methods_and_checks": [{"for": ["0.49 nm, of Ta2P2", "0.60 nm, of Ta3P3", "0.78 nm, of Ta5P5"], "about": "Plane-wave DFT in VASP, for perfect, free-standing cuts through the crystal, relaxed in r²SCAN in their shortest repeat, and scaled to each other method's lattice. PBEsol+SOC has spin–orbit coupling. Sizes are nominal. The ballistic conductance counts the open channels at 300 K, and isn't a resistivity. It hasn't been checked against measurements."}, {"for": ["0.98 nm, of Ta8P8", "1.20 nm, of Ta12P12", "1.70 nm, of Ta24P24", "2.05 nm, of Ta35P35"], "about": "Plane-wave DFT in VASP, for perfect, free-standing cuts through the crystal, relaxed in r²SCAN in their shortest repeat, and scaled to each other method's lattice. Sizes are nominal. The ballistic conductance counts the open channels at 300 K, and isn't a resistivity. It hasn't been checked against measurements."}], "members": [{"member": "0.49 nm, of Ta2P2", "note": "In r²SCAN, PBEsol, RPBE and PBEsol+SOC it has a gap, so only thermal carriers conduct, and their number is very unsure, as these functionals usually underestimate gaps. The work function is then counted from within that gap. In r²SCAN two starts ended in different states of the spins. ", "r²SCAN": 2.35, "PBEsol": 2.54, "RPBE": 1.99}, {"member": "0.60 nm, of Ta3P3", "r²SCAN": 1.89, "PBEsol": 2.06, "RPBE": 1.58}, {"member": "0.78 nm, of Ta5P5", "note": "In r²SCAN, PBEsol, RPBE and PBEsol+SOC the conductance changes by over half within 0.1 eV of the chemical potential, so a small error in the levels would move it much.", "r²SCAN": 2.16, "PBEsol": 2.35, "RPBE": 1.83}, {"member": "0.98 nm, of Ta8P8", "note": "It has moments in r²SCAN, unlike the bulk in these runs. r²SCAN tends to overestimate a metal's moments, so they may be too large or spurious.", "r²SCAN": 2.44, "PBEsol": 2.65, "RPBE": 2.12}, {"member": "1.20 nm, of Ta12P12", "note": "In RPBE the structure from r²SCAN's first relaxation is over 10 meV lower than this one, and has a conductance that differs by over a tenth. So any agreement between the methods rests on this structure. It has moments in r²SCAN, unlike the bulk in these runs. r²SCAN tends to overestimate a metal's moments, so they may be too large or spurious. The methods differ by over half on the largest moment, which is part of their spread. In r²SCAN two starts ended in different states of the spins, and this is the lowest that we found. In PBEsol and RPBE two starts ended in different states of the spins. ", "r²SCAN": 2.64, "PBEsol": 2.83, "RPBE": 2.31}, {"member": "1.70 nm, of Ta24P24", "note": "It has moments in r²SCAN, unlike the bulk in these runs. r²SCAN tends to overestimate a metal's moments, so they may be too large or spurious. In PBEsol two starts ended in different states of the spins. ", "r²SCAN": 2.44, "PBEsol": 2.64, "RPBE": 2.13}, {"member": "2.05 nm, of Ta35P35", "note": "An atom moved by 0.6 Å from the ideal cut, so this has partly rebuilt itself, and may no longer have the named faces or the crystal's packing. It has moments in r²SCAN, unlike the bulk in these runs. r²SCAN tends to overestimate a metal's moments, so they may be too large or spurious. In r²SCAN two starts ended in different states of the spins. ", "r²SCAN": 2.57, "PBEsol": 2.77, "RPBE": 2.24}], "agreement": {"margin": 0.03, "all methods": {"on_each_member's_sign": {"agree": 7, "disagree": 0}, "on_each_pair's_order": {"agree": 20, "disagree": 0, "too_close_to_tell": 1}}, "PBEsol against r²SCAN": {"on_each_member's_sign": {"agree": 7, "disagree": 0}, "on_each_pair's_order": {"agree": 20, "disagree": 0, "too_close_to_tell": 1}, "mean_difference": 0.193, "mean_absolute_difference_as_percent_of_the_mean_size": 8.2, "mean_absolute_difference_in_changes_between_members_as_percent_of_their_mean_size": 4.7}, "RPBE against r²SCAN": {"on_each_member's_sign": {"agree": 7, "disagree": 0}, "on_each_pair's_order": {"agree": 20, "disagree": 0, "too_close_to_tell": 1}, "mean_difference": -0.327, "mean_absolute_difference_as_percent_of_the_mean_size": 13.9, "mean_absolute_difference_in_changes_between_members_as_percent_of_their_mean_size": 6.3}}}]}